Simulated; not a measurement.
{"formula": "Sr2Si2O5(OH)2·H2O", "space_group": "Fdd2", "property": "Bader charges", "method": {"name": "r²SCAN, with Bader's analysis of the density", "program": "our DFT code", "known_error": "In our tests on over 100 crystals, our DFT code's and VASP's mean charges of an element differed by 0.01 e in the median, and by about 0.3 e at most, in perchlorates, where our DFT code's match a calculation with all the electrons."}, "notes": ["Sites are numbered by element in the order of the structure's list, and are given only where an element's atoms differ by 0.05 e or more.", "A Bader charge is not an oxidation state: in a salt it's usually smaller, and in an alloy it also counts how the atoms share the space.", "Our own script averages the atoms' charges, and gives any maximum of the density on a bond between two like atoms of a non-metal or metalloid to those atoms.", "The remaining notes are on the crystal's structure and ground state.", "The gap in r²SCAN is typically 20 to 30% too narrow, by our tests."], "values": {"mean_charges_e": {"Sr": 1.68, "H": 0.64, "Si": 3.31, "O": -1.57}, "charges_of_unlike_sites_e": {"O1": -1.71, "O2": -1.32, "O3": -1.6, "O4": -1.54, "O5": -1.61}, "mean_basin_volumes_Å3": {"Sr": 16.9, "H": 1.5, "Si": 2.8, "O": 17.2}}, "structure": {"cell": {"a": 11.617, "b": 20.49, "c": 6.151}, "sites": [["Sr", "16b", 0.0833, 0.1761, 0], ["H", "16b", 0.0144, 0.3236, 0.9739], ["H", "16b", 0.0433, 0.0291, 0.0808], ["Si", "16b", 0.0826, 0.0658, 0.4941], ["O", "8a", 0, 0, 0.5068], ["O", "8a", 0, 0, 0.9808], ["O", "16b", 0.0253, 0.1228, 0.6369], ["O", "16b", 0.0442, 0.2916, 0.8597], ["O", "16b", 0.1123, 0.0834, 0.2473]], "relaxed_in": "r²SCAN", "starting_structure": "a guess, made by putting other elements into another crystal's structure, and relaxing or resizing it with learned potentials"}, "ground_state": {"method": "r²SCAN", "program": "our DFT code", "energy_above_hull_meV_per_atom": 0, "magnetic_order": "none"}, "run_times": {"this_property": ["Our DFT code, r²SCAN single point with Bader charges (32 atoms, 96 k-points): 26 s on 16 vCPUs (Intel Xeon)."]}}